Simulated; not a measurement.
{"property": "local vibrational modes of a defect", "host": "hafnon, HfSiO₄", "formula": "HfSiO4", "defect": "B on a site of Si paired with a vacancy of O", "symbol": "B_Si–v_O", "charge": "0", "space_group_of_the_host": "I4_1/amd", "series": ["Local modes of B on a site of Si paired with another defect, in hafnon, HfSiO₄", "Local modes of B_Si–v_O in hafnon, HfSiO₄, by charge", "Local modes of B_Si–v_O(0) across hosts"], "method": "Every value is calculated by DFT, and not measured, in the plane-wave PAW program VASP 6.6.1, and is in the meta-GGA r²SCAN unless it's under another method's name. The cell has 96 sites, on the lattice of r²SCAN in our DFT code, with one mean-value k-point, a cutoff of 500 eV and the PAW files B_GW, Hf_sv_GW, O_GW_new and Si. Each run began with a rough one in PBEsol. The form and spin that it starts from were the lowest at this charge in HSE06, in a search of many sites, shapes and spins in our DFT code, on an earlier build, in which this charge is stable for some Fermi levels. That leaves out states whose carrier spreads into the host's bands. Such a search misses a lower form in about 4% of cases. r²SCAN relaxed that start, and moved the light atom (B#1) by ±0.02 Å along three axes. The other force constants began as the perfect supercell's in r²SCAN, with guessed springs for new bonds. Those that a local mode needs were then calculated, by further moves along it, until at least 95% of it lay along calculated moves. That analysis is by our own code. To compare methods, the screened hybrid HSE06 and the GGAs PBEsol and RPBE were each set to relax the defect in that cell, and to move it there along the highest of those modes, up to three (only the highest of a degenerate set), allowing for a small change in their shape. All keep that one lattice. Each method's own would change its values. There is no dispersion term, spin–orbit coupling, temperature or zero-point expansion of the lattice.", "lab_check": "For modes of heavier atoms, r²SCAN passed a check against 45 measured lines in semiconductors, with none in an oxide. It found no mode for one. Its harmonic values of the rest were 2.0% off on average and 9% at worst, and its changes between defects in one host were 8% off, with the right sign in 269 of the 270 that were over 3%. HSE06 was about 2% off, and PBEsol and RPBE 3 to 4% too low. Over both H and heavier atoms, 45 isotope shifts were 4.6% off. Most of the measured lines were read in abstracts, reviews and tables, and no mode in a gap of the host's bands was among them.", "known_error": "In 95 defects in oxides, nitrides and other crystals with wide gaps, a cell of about twice this size changed local modes by 0.5% on average and 2.6% at most, but for one that relaxed otherwise. A 2×2×2 k-mesh changed those of about 120 defects by 0.2% on average and 3% at most. Harder PAW files at 950 eV changed 115 defects' modes by 0.5% on average and 7% at most. Moving every atom changed three defects' by at most 0.2%. A mode near a band's edge can count as local in one cell and not in another, and one can be missed if it's weakly localised, above all in a gap, or if it lies mostly on a displaced neighbour. Under 1,000 cm⁻¹ HSE06's values, which come from its forces, are now and then rough. ", "definitions": "A local mode here lies outside the perfect crystal's phonon bands (over 1% above their top, or in a gap and 2.5% clear of them), and has at least 30% of its kinetic energy on the light atoms and their neighbours. The defect's other atoms may have modes of their own, which are given apart, and only where they were calculated and lie over 2% above the bands. The point group is that of the atoms within about 3 Å of the defect, to 0.05 Å. Modes that it makes degenerate are given as one, at their mean, since the cell's shape and its k-points can split them, and can lower the point group too. Wavenumbers are harmonic unless they're called anharmonic, and are for each element's commonest isotope. Whether a mode shows in infrared absorption or Raman scattering isn't calculated. A light atom's force constants and own wavenumbers are with every other atom held, along its three principal axes, and aren't lines of a spectrum. Its quartiles are those of the wavenumbers among which its kinetic energy along that axis is shared once all atoms move. Inside the host's bands these are rough, since they rest mostly on the perfect crystal's force constants, and are no sharp lines. A small v is a vacancy.", "structure_in_r²SCAN": {"shape": "One B lies 0.46 Å from a 4-fold site of Si, with 3 O at 1.39 to 1.40 Å. A 3-fold site of O is empty, 2.08 Å from the B.", "point_group": "Cs", "atoms_Å": {"B#1": "0.000 0.000 0.000", "O#2": "-0.001 -0.663 1.220", "O#3": "1.136 0.277 -0.763", "O#4": "-1.136 0.277 -0.763", "Hf#5": "0.000 3.729 1.782", "Hf#6": "-0.001 0.406 3.206"}, "largest_force_left_eV/Å": 0.005}, "electrons_in_r²SCAN": {"net_spin_μB": 1, "moments_in_the_atoms'_spheres_μB": {"Hf#5": 0.3, "Hf#6": 0.25}, "least_gap_within_one_spin_at_the_k_point_eV": 2.25, "energies_of_other_net_spins_above_it_unrelaxed_eV": {"3 μB": 5.85}}, "top_of_the_host's_phonon_bands_in_r²SCAN": "1117 cm⁻¹, from the force constants of a perfect cell of 180 sites. Those lack the long-range field of the longest longitudinal optical waves, which may lie higher, or in a gap. Without that field a gap among the optical bands can also close, and a mode in it then isn't listed.", "local_modes": [{"r²SCAN_wavenumber_cm⁻¹": 1223, "degeneracy": 1, "lies": "9% above the host's phonon bands", "shares_of_its_kinetic_energy": {"B#1": 0.69, "O#2": 0.13, "O#3": 0.05, "O#4": 0.05}, "moves_for_a_longest_of_1": {"B#1": "0.00 0.42 -0.91", "O#2": "0.00 -0.18 0.32", "O#3": "-0.17 -0.05 0.14", "O#4": "0.17 -0.05 0.14"}, "changes_of_bonds_with_those_moves": {"B#1–O#2": 1.36, "B#1–O#3": -0.81, "B#1–O#4": -0.8}, "direction_of_B#1's_move": "25° from the c axis", "isotopes_in_r²SCAN": [{"change": "¹⁰B in place of ¹¹B at B#1", "wavenumber_cm⁻¹": 1265, "shift_cm⁻¹": 42.1}, {"change": "¹⁸O in place of ¹⁶O at O#2", "wavenumber_cm⁻¹": 1215, "shift_cm⁻¹": -8.6}], "by_method_cm⁻¹": {"r²SCAN": 1223, "HSE06": 1244, "PBEsol": 1205, "RPBE": 1214}, "methods'_range_as_%_of_their_mean": 3.2}, {"r²SCAN_wavenumber_cm⁻¹": 1135, "degeneracy": 1, "lies": "2% above the host's phonon bands, but so near them that the longest longitudinal optical waves, which the cell lacks, may reach it", "shares_of_its_kinetic_energy": {"B#1": 0.48, "O#4": 0.11, "O#3": 0.11}, "moves_for_a_longest_of_1": {"B#1": "1.00 0.00 0.00", "O#2": "-0.06 0.00 0.00", "O#3": "-0.36 -0.06 0.15", "O#4": "-0.36 0.06 -0.15"}, "changes_of_bonds_with_those_moves": {"B#1–O#3": -1.2, "B#1–O#4": 1.2}, "direction_of_B#1's_move": "90° from the c axis", "isotopes_in_r²SCAN": [{"change": "¹⁰B in place of ¹¹B at B#1", "wavenumber_cm⁻¹": 1166, "shift_cm⁻¹": 30.3}], "by_method_cm⁻¹": {"r²SCAN": 1135, "HSE06": 1155, "PBEsol": 1120, "RPBE": 1132}, "methods'_range_as_%_of_their_mean": 3.0}], "light_atoms_in_r²SCAN": [{"atom": "B#1", "neighbours_Å": {"O#2": 1.389, "O#3": 1.396, "O#4": 1.396}, "principal_axes": [{"axis": "0.00 -0.42 0.91", "force_constant_eV/Å²": 47.0, "own_wavenumber_cm⁻¹": 1078, "quartiles_cm⁻¹": [930, 1220, 1220]}, {"axis": "-1.00 0.00 0.00", "force_constant_eV/Å²": 37.2, "own_wavenumber_cm⁻¹": 958, "quartiles_cm⁻¹": [570, 1080, 1140]}, {"axis": "0.00 0.91 0.42", "force_constant_eV/Å²": 13.7, "own_wavenumber_cm⁻¹": 582, "quartiles_cm⁻¹": [410, 650, 670]}]}], "bonds_by_method_Å": {"mean from B#1 to O#2, O#3 and O#4": {"r²SCAN": 1.394, "HSE06": 1.391, "PBEsol": 1.4, "RPBE": 1.399}}, "host_crystal": {"primitive_cell_Å": ["3.2906 3.2906 2.9854", "-3.2906 -3.2906 2.9854", "3.2906 -3.2906 -2.9854"], "supercell_matrices": {"96 sites": [[-2, 0, 0], [0, 0, -2], [-2, -2, -2]]}}, "run_times": ["r²SCAN relaxation, force constants and local modes, in VASP, in the small cell (95 atoms): 5,782 s on 16 vCPUs (Intel Xeon).", "HSE06 relaxation and displacements, in VASP, in the small cell (95 atoms): 6,891 s on 32 vCPUs (AMD EPYC).", "PBEsol relaxation and displacements, in VASP, in the small cell (95 atoms): 1,852 s on 16 vCPUs (AMD EPYC).", "RPBE relaxation and displacements, in VASP, in the small cell (95 atoms): 1,642 s on 16 vCPUs (AMD EPYC).", "r²SCAN single point at another spin, in VASP, in the small cell, begun again by direct minimisation as density mixing had failed (95 atoms): 2,313 s on 16 vCPUs (AMD EPYC)."]}